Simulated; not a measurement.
{"material": "Fm-3m GeTe(111) on R-3 SbI₃(0001)", "family": "junctions of semiconductors and insulators", "design": {"substrate": "SbI3", "film": "GeTe Fm-3m", "fit": 1}, "method": "One abrupt interface between two stoichiometric slabs in vacuum, at 0 K, with the film strained to the substrate. Each crystal was relaxed beforehand in r²SCAN+rVV10 in VASP. The learned potential PET-MAD ranked its faces and endings, and with D3 chose the arrangement, and but for a ferromagnet set the film's thinning and inner displacements and each slab's far face, which DFT holds as they are. r²SCAN+rVV10 in our DFT code (PAW, 480 eV, dipole correction) relaxed up to 6 Å on each side of the interface, and the same atoms of each slab alone, for up to three pairs of endings. The values are those of the pair with the highest work of separation less what its two cuts cost in the potential. Band edges are those of the unstrained bulk crystals in HSE06, plus any spin–orbit shift from r²SCAN in VASP, lined up by the atoms' potentials in each slab's middle, and followed to the interface along any field there.", "check_against_measurements": {"summary": "The valence offsets were compared with published measurements on 103 pairs, whatever face was measured, and the conduction offsets on 40, many of them derived from measured gaps. They were 0.91 and 0.93 eV off (root mean square). Half of the valence offsets were within 0.38 eV, but 19 missed by over 1 eV, and the worst by 3.9 eV. Sorted afterwards, those with a face that is said to be made neutral by a partly filled plane, or with a warning of a field, did no better than predicting no change, and those with a gap of over 6 eV were about 1.2 eV off. The work and the dipole are unchecked. About a fifth of the library was added after this comparison: most of its magnets, ordered alloys and semimetals, every crystal of over 24 atoms, and those with Pr, Nd or a noble gas.", "properties": {"valence offset": {"bar": "missed, with a mean error in a change of 0.92 eV, against a bar of 0.35 and 1.76 for predicting no change", "least_change_taken_as_resolved": "0.95 eV"}, "conduction offset": {"bar": "missed, with a mean error in a change of 0.70 eV, against a bar of 0.35 and 1.42 for predicting no change", "least_change_taken_as_resolved": "0.95 eV"}}}, "known_limit": "Our DFT code often warns that a k-mesh, which is shifted off Γ, lacks the crystal's symmetry. For 107 bulk crystals with that warning, the HSE06 gaps were within 0.1 eV of VASP's. Its effect on the slabs is untested.", "warnings": ["GeTe's bare levels, and so the dipole, are those of its partly filled plane, and may be far from a real surface's.", "Spin–orbit coupling may close or invert GeTe's gap, which these edges don't allow for, so they may be out by a few tenths of an eV.", "Nothing tests whether the two crystals would react, or whether this interface could be grown. Other faces, endings or oxygen contents can give very different values."], "substrate": {"formula": "SbI3", "space_group": "R-3", "lattice_lengths_A": [7.431, 7.431, 20.74], "face": "(0001)", "cells_in_the_ending": 1, "outer_planes_before_relaxing": "I₃, Sb₂ at 1.8 Å", "hse06_gap_eV": 2.19, "spin_orbit_coupling_included": true, "bare_ionisation_energy_eV": 6.25, "bare_electron_affinity_eV": 4.06}, "film": {"formula": "GeTe", "space_group": "Fm-3m", "lattice_lengths_A": [5.945, 5.945, 5.945], "face": "(111)", "cells_in_the_ending": 2, "outer_planes_before_relaxing": "Ge, Te₂ at 1.7 Å", "hse06_gap_eV": 0.28, "spin_orbit_coupling_included": true, "bare_ionisation_energy_eV": 4.47, "bare_electron_affinity_eV": 4.19}, "fit": "6 cells of GeTe(111) on 2 of SbI₃(0001), with [1-21] along [1-210], in 95.7 Å² and 132 atoms; the film is strained by +2.1% and +2.1% in the plane and −1.7% along its normal", "values": {"valence_offset_eV": 1.97, "conduction_offset_eV": 0.06, "work_of_separation_J_per_m2": 0.31, "shortest_distance_across_A": 3.39, "interface_dipole_eV": 0.19, "alignment": "between types I and II, as the two conduction edges are nearly level"}, "standard_errors": {}, "definitions": {"valence_offset_eV": "The film's valence edge less the substrate's.", "conduction_offset_eV": "The film's conduction edge less the substrate's.", "work_of_separation_J_per_m2": "The energy to part the interface into two relaxed slabs, with the film still strained.", "shortest_distance_across_A": "The shortest distance between an atom of the substrate and one of the film.", "interface_dipole_eV": "How far joining raises the film's levels against the substrate's, from where a common vacuum level puts them."}, "search": ["the learned potential PET-MAD, with D3's dispersion, relaxed 32 placings, and has a work of separation of 0.35 J/m² for this one", "SbI₃ ends, before relaxing and in one cell of its face, in I₃, Sb₂ at 1.8 Å", "GeTe(111) is made neutral by a partly filled outer plane, and ends, before relaxing and in 2 cells of its face, in Ge, Te₂ at 1.7 Å"], "other_endings": [], "bonding": "shortest distance across 3.39 Å (Ge–I, the film's atom first); contacts within 1.17 times their covalent radii and 0.7 Å of both atoms' shortest: none", "structure": {"cell_A": [[7.431, 0.0, 0.0], [0.0, 12.872, 0.0], [0.0, 0.0, 56.0]], "symbols": "I I I Sb Sb I I I I I I Sb Sb I I I I I I Sb Sb I I I I I I Sb Sb I I I I I I Sb Sb I I I I I I Sb Sb I I I Ge Te Te Ge Ge Te Te Ge Ge Te Te Ge Ge Te Te Ge Ge Te Te Ge Ge Te Te Ge Ge Te Te Ge Ge Te Te Ge Ge Te Te Ge Ge Te Te Ge Ge Te Te Ge Ge Te Te Ge Ge Te Te Ge Ge Te Te Ge Ge Te Te Ge Ge Te Te Ge Ge Te Te Ge Ge Te Te Ge Ge Te Te Ge Ge Te Te Ge Ge Te Te Ge", "substrate_atoms": 48, "positions_from_the_learned_potential_A": [[1.22, 2.16, 6.57], [4.98, 4.31, 6.57], [1.24, 6.41, 6.57], [0.0, 4.29, 8.31], [0.01, 0.0, 8.35], [6.23, 2.13, 10.09], [6.17, 6.42, 10.1], [2.48, 4.32, 10.09], [4.92, 0.02, 13.43], [1.28, 2.16, 13.43], [4.95, 4.25, 13.43], [3.72, 2.15, 15.18], [7.43, 4.29, 15.24], [6.23, 6.41, 16.98], [2.44, 4.27, 16.98], [6.19, 2.19, 16.98], [4.92, 4.31, 20.28], [4.97, 0.03, 20.28], [1.25, 2.12, 20.25], [0.01, 0.01, 21.98], [3.69, 2.15, 22.03], [2.39, 4.27, 23.79], [6.24, 2.21, 23.77], [2.45, 0.03, 23.81], [4.93, 8.59, 6.57], [1.27, 10.74, 6.57], [4.96, 12.85, 6.57], [3.72, 10.73, 8.31], [3.72, 6.44, 8.35], [2.51, 8.57, 10.09], [2.45, 12.86, 10.1], [6.2, 10.76, 10.09], [1.2, 6.46, 13.43], [4.99, 8.6, 13.43], [1.24, 10.68, 13.43], [7.43, 8.58, 15.18], [3.72, 10.73, 15.24], [2.51, 12.85, 16.98], [6.16, 10.71, 16.98], [2.48, 8.62, 16.98], [1.22, 10.73, 20.27], [1.27, 6.44, 20.27], [4.95, 8.54, 20.29], [3.69, 6.43, 22.02], [0.02, 8.58, 22.01], [6.23, 10.72, 23.81], [2.43, 8.57, 23.83], [6.26, 6.39, 23.79], [2.56, 12.81, 49.43], [3.79, 10.67, 48.08], [0.18, 12.81, 48.06], [1.27, 10.67, 46.55], [4.95, 12.8, 46.01], [2.63, 12.81, 44.48], [6.26, 10.66, 44.57], [0.08, 12.8, 42.83], [3.79, 2.08, 42.83], [1.31, 10.66, 41.14], [5.03, 12.8, 41.14], [6.27, 10.66, 39.45], [2.55, 12.8, 39.45], [0.08, 12.8, 37.76], [3.79, 2.08, 37.76], [5.03, 12.8, 36.08], [1.31, 10.66, 36.08], [6.27, 10.66, 34.39], [2.55, 12.8, 34.39], [3.79, 10.66, 32.7], [0.08, 12.8, 32.7], [4.96, 12.82, 31.08], [1.32, 10.68, 31.0], [2.66, 12.71, 29.49], [6.3, 10.69, 28.97], [3.76, 10.72, 27.52], [7.43, 12.84, 27.48], [5.03, 12.84, 26.14], [2.56, 4.23, 49.43], [3.79, 2.09, 48.08], [0.18, 4.23, 48.06], [1.27, 2.09, 46.55], [4.95, 4.22, 46.01], [2.63, 4.23, 44.48], [6.26, 2.08, 44.57], [0.08, 4.22, 42.83], [3.79, 6.37, 42.83], [1.31, 2.08, 41.14], [5.03, 4.22, 41.14], [6.27, 2.08, 39.45], [2.55, 4.22, 39.45], [0.08, 4.22, 37.76], [3.79, 6.37, 37.76], [5.03, 4.22, 36.08], [1.31, 2.08, 36.08], [6.27, 2.08, 34.39], [2.55, 4.22, 34.39], [3.79, 2.08, 32.7], [0.08, 4.22, 32.7], [4.96, 4.24, 31.08], [1.31, 2.11, 31.02], [2.64, 4.16, 29.52], [6.32, 2.11, 28.98], [3.78, 2.14, 27.49], [0.03, 4.26, 27.49], [5.05, 4.25, 26.14], [2.56, 8.52, 49.43], [3.79, 6.38, 48.08], [0.18, 8.52, 48.06], [1.27, 6.38, 46.55], [4.95, 8.51, 46.01], [2.63, 8.52, 44.48], [6.26, 6.37, 44.57], [0.08, 8.51, 42.83], [3.79, 10.66, 42.83], [1.31, 6.37, 41.14], [5.03, 8.51, 41.14], [6.27, 6.37, 39.45], [2.55, 8.51, 39.45], [0.08, 8.51, 37.76], [3.79, 10.66, 37.76], [5.03, 8.51, 36.08], [1.31, 6.37, 36.08], [6.27, 6.37, 34.39], [2.55, 8.51, 34.39], [3.79, 6.37, 32.7], [0.08, 8.51, 32.7], [4.96, 8.53, 31.07], [1.32, 6.38, 31.01], [2.65, 8.46, 29.51], [6.31, 6.39, 28.98], [3.78, 6.42, 27.49], [7.43, 8.55, 27.47], [5.03, 8.53, 26.14]], "relaxed_positions_A": [[1.22, 2.16, 6.57], [4.98, 4.31, 6.57], [1.24, 6.41, 6.57], [0.0, 4.29, 8.31], [0.01, 0.0, 8.35], [6.23, 2.13, 10.09], [6.17, 6.42, 10.1], [2.48, 4.32, 10.09], [4.92, 0.02, 13.43], [1.28, 2.16, 13.43], [4.95, 4.25, 13.43], [3.72, 2.15, 15.18], [7.43, 4.29, 15.24], [6.23, 6.41, 16.98], [2.44, 4.27, 16.98], [6.19, 2.19, 16.98], [4.89, 4.29, 20.29], [4.96, 0.02, 20.31], [1.25, 2.09, 20.29], [0.0, -0.01, 22.07], [3.69, 2.14, 22.09], [2.42, 4.27, 23.83], [6.23, 2.19, 23.81], [2.45, 0.04, 23.88], [4.93, 8.59, 6.57], [1.27, 10.74, 6.57], [4.96, 12.85, 6.57], [3.72, 10.73, 8.31], [3.72, 6.44, 8.35], [2.51, 8.57, 10.09], [2.45, 12.86, 10.1], [6.2, 10.76, 10.09], [1.2, 6.46, 13.43], [4.99, 8.6, 13.43], [1.24, 10.68, 13.43], [7.43, 8.58, 15.18], [3.72, 10.73, 15.24], [2.51, 12.85, 16.98], [6.16, 10.71, 16.98], [2.48, 8.62, 16.98], [1.21, 10.73, 20.31], [1.28, 6.46, 20.29], [4.95, 8.53, 20.32], [3.7, 6.43, 22.05], [0.02, 8.57, 22.11], [6.22, 10.71, 23.87], [2.44, 8.54, 23.88], [6.25, 6.37, 23.81], [2.58, 12.83, 49.35], [3.8, 10.69, 48.0], [0.2, 12.83, 47.98], [1.29, 10.69, 46.47], [4.97, 12.82, 45.93], [2.65, 12.83, 44.4], [6.28, 10.68, 44.49], [0.09, 12.83, 42.74], [3.81, 2.1, 42.74], [1.33, 10.68, 41.06], [5.05, 12.83, 41.06], [6.29, 10.68, 39.37], [2.57, 12.83, 39.37], [0.09, 12.83, 37.68], [3.81, 2.1, 37.68], [5.05, 12.83, 36.0], [1.33, 10.68, 36.0], [6.29, 10.68, 34.31], [2.57, 12.83, 34.31], [3.81, 10.68, 32.62], [0.09, 12.83, 32.62], [4.98, 12.83, 30.98], [1.31, 10.68, 30.93], [2.63, 12.81, 29.48], [6.31, 10.69, 29.0], [3.75, 10.7, 27.52], [7.43, 12.84, 27.48], [5.03, 12.83, 26.24], [2.58, 4.25, 49.35], [3.8, 2.11, 48.0], [0.2, 4.25, 47.98], [1.29, 2.11, 46.47], [4.97, 4.24, 45.93], [2.65, 4.25, 44.4], [6.28, 2.1, 44.49], [0.09, 4.24, 42.74], [3.81, 6.39, 42.74], [1.33, 2.1, 41.06], [5.05, 4.24, 41.06], [6.29, 2.1, 39.37], [2.57, 4.24, 39.37], [0.09, 4.24, 37.68], [3.81, 6.39, 37.68], [5.05, 4.24, 36.0], [1.33, 2.1, 36.0], [6.29, 2.1, 34.31], [2.57, 4.24, 34.31], [3.81, 2.1, 32.62], [0.09, 4.24, 32.62], [4.99, 4.25, 30.98], [1.32, 2.1, 30.93], [2.63, 4.24, 29.48], [6.32, 2.11, 29.0], [3.77, 2.12, 27.51], [0.03, 4.25, 27.49], [5.06, 4.26, 26.23], [2.58, 8.54, 49.35], [3.8, 6.4, 48.0], [0.2, 8.54, 47.98], [1.29, 6.4, 46.47], [4.97, 8.53, 45.93], [2.65, 8.54, 44.4], [6.28, 6.39, 44.49], [0.09, 8.54, 42.74], [3.81, 10.68, 42.74], [1.33, 6.39, 41.06], [5.05, 8.54, 41.06], [6.29, 6.39, 39.37], [2.57, 8.54, 39.37], [0.09, 8.54, 37.68], [3.81, 10.68, 37.68], [5.05, 8.54, 36.0], [1.33, 6.39, 36.0], [6.29, 6.39, 34.31], [2.57, 8.54, 34.31], [3.81, 6.39, 32.62], [0.09, 8.54, 32.62], [4.98, 8.53, 30.98], [1.32, 6.4, 30.93], [2.63, 8.53, 29.48], [6.31, 6.4, 29.0], [3.77, 6.39, 27.51], [7.43, 8.54, 27.48], [5.02, 8.55, 26.24]], "largest_force_eV_per_A": 0.065}, "run_times": ["structure search with the learned potential PET-MAD and D3 (132 atoms): 187 s on 16 vCPUs (AMD EPYC).", "r²SCAN+rVV10 potentials and edges of a bulk crystal in our DFT code, 2 runs (2 to 8 atoms): 3 to 7 s each on 16 vCPUs (AMD EPYC).", "HSE06 band edges of a bulk crystal in our DFT code, 2 runs (2 to 8 atoms): 5 to 41 s each on 16 vCPUs (AMD EPYC, Intel Xeon).", "r²SCAN+rVV10 relaxation of a slab in our DFT code, 3 runs (48 to 132 atoms): 34 to 330 s each on 16 vCPUs (AMD EPYC).", "r²SCAN+rVV10 single point of a slab in our DFT code, 3 runs (48 to 132 atoms): 45 to 264 s each on 16 vCPUs (AMD EPYC, Intel Xeon)."]}